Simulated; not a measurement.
{"material": "Pm-3m Ni₃Si(110) on I-42d CuInTe₂(110)", "family": "metals on semiconductors and insulators", "design": {"substrate": "CuInTe2", "film": "Ni3Si", "fit": 1}, "method": "One abrupt interface between two stoichiometric slabs in vacuum, at 0 K, with the film strained to the substrate. Indices are on the axes of each space group's standard setting. Each crystal was relaxed beforehand in r²SCAN+rVV10 in VASP. The learned potential PET-MAD ranked its faces and endings, and with D3 chose the arrangement, and but for magnetic metals and some other magnets set the film's thinning and inner displacements and each slab's far face, which DFT holds as they are. r²SCAN+rVV10 in our DFT code (PAW, 480 eV, dipole correction) relaxed up to 6 Å on each side of the interface, and the same atoms of each slab alone, for up to three pairs of endings. The values are those of the pair with the highest work of separation less the cost of its two cuts, which is the potential's less what the bare slabs gain in DFT. Band edges are those of the unstrained bulk crystals in HSE06, plus any spin–orbit shift from r²SCAN in VASP, lined up by the atoms' potentials in each slab's middle, and followed to the interface along any field there.", "check_against_measurements": {"summary": "The barriers were compared with published measurements on 249 pairs, whatever face was measured and with a pair's two barriers related by its measured gap, and were 0.45 eV off for electrons and 0.53 for holes (root mean square), with the largest misses on wide gaps. Their differences between two substrates under one metal beat predicting none, though for electrons only narrowly without the gaps of over 5 eV, but those between two metals on one substrate didn't: they were 0.44 eV off against 0.38, though 70% of those measured at 0.2 eV or more had the right sign. The works were compared with those of 62 pairs, mostly from liquid drops on ceramics or glass and then raised by 28% (the median by which the solid metals' calculated surface energies exceed their liquids' measured surface tensions), and were 0.76 J/m² too high on average, most of all on nitrides, SiC and diamond, and their differences were worse than predicting none (1.04 against 0.54 J/m²). The dipole is unchecked. Where two metals' barriers were calculated to differ by 0.65 eV or more, the measured difference was typically a third of that, so a ranking of metals is the calculation's, and may not hold in real contacts. The 25 electron barriers that were calculated at 0.6 eV or less, with 1.5 eV or more for holes, were 0.5 eV too low on average. About a fifth of the library was added after this comparison: most of its magnets, ordered alloys and semimetals, every crystal of over 24 atoms, and those with Pr, Nd or a noble gas. Eleven electron barriers with those metals, seven of them Cr's, were then 0.77 eV off, or 0.43 without Cr on BN, which was 2.2 eV too low. Three more were stopped unfinished.", "properties": {"electron barrier": {"bar": "missed, with an error in a change of substrate of 0.63 eV, against a bar of 0.40 and 1.31 for predicting no change", "least_change_taken_as_resolved": "0.65 eV"}, "hole barrier": {"bar": "missed, with an error in a change of substrate of 0.80 eV, against a bar of 0.40 and 1.71 for predicting no change", "least_change_taken_as_resolved": "0.8 eV"}}, "failed": {"a barrier's change between two metals on one substrate": "an error of 0.44 eV, against a bar of 0.40 and 0.38 for predicting no change", "work of separation": "an error in a change of 1.04 J/m², against a bar of 0.45 and 0.54 for predicting no change"}}, "known_limit": "Against measurements of liquid metals on crystals with a gap, this method's works of separation did worse than predicting no change. They are those of ideal, clean faces, and can be many times the measured ones, above all on diamond, SiC and nitrides. Our DFT code often warns that a k-mesh, which is shifted off Γ, lacks the crystal's symmetry. For 107 bulk crystals with that warning, the HSE06 gaps were within 0.1 eV of VASP's. Its effect on the slabs is untested.", "warnings": ["Nothing tests how far the two crystals would react in time, or whether this interface could be grown. Other faces, endings or oxygen contents can give very different values."], "caution": "Some of these results are doubtful; see the notes after them.", "substrate": {"formula": "CuInTe2", "space_group": "I-42d", "lattice_lengths_A": [6.209, 6.209, 12.407], "face": "(110)", "cells_in_the_ending": 1, "outer_planes_before_relaxing": "CuInTe, Te at 0.3 Å, CuInTe at 2.3 Å, Te at 2.5 Å", "on_the_relaxed_bare_face": "each element's outermost atom lies at a depth of 0.0 Å for Te, 0.8 Å for In and 0.9 Å for Cu", "hse06_gap_eV": 0.83, "r2scan_rvv10_gap_without_spin_orbit_coupling_eV": 0.46, "spin_orbit_coupling_included": true, "bare_ionisation_energy_eV": 4.99, "bare_electron_affinity_eV": 4.16}, "film": {"formula": "Ni3Si", "space_group": "Pm-3m", "lattice_lengths_A": [3.458, 3.458, 3.458], "face": "(110)", "cells_in_the_ending": 1, "outer_planes_before_relaxing": "Ni₂, NiSi at 1.2 Å, Ni₂ at 2.4 Å", "on_the_relaxed_bare_face": "each element's outermost atom lies at a depth of 0.0 Å for Ni and 1.0 Å for Si", "note": "The lattice lengths are the unstrained crystal's, and the bare levels the strained film's.", "bare_work_function_eV": 4.16}, "fit": "6 cells of Ni₃Si(110) on 2 of CuInTe₂(110), with [1-12] along [1-10], in 108.9 Å² and 208 atoms; the film is strained by +3.7% and +3.6% in the plane and −1.9% along its normal", "values": {"electron_barrier_eV": 0.31, "hole_barrier_eV": 0.52, "work_of_separation_J_per_m2": 2.3, "shortest_distance_across_A": 2.4, "interface_dipole_eV": -0.32}, "standard_errors": {}, "definitions": {"electron_barrier_eV": "The substrate's conduction edge less the Fermi level.", "hole_barrier_eV": "The Fermi level less the substrate's valence edge.", "work_of_separation_J_per_m2": "The energy to part the interface into two relaxed slabs, with the film still strained.", "shortest_distance_across_A": "The shortest distance between an atom of the substrate and one of the film.", "interface_dipole_eV": "How far joining raises the film's levels against the substrate's, from where a common vacuum level puts them."}, "search": ["the learned potential PET-MAD, with D3's dispersion, relaxed 64 placings of 3 pairs of endings, and has a work of separation of 2.34 J/m² for this one", "CuInTe₂ ends, before relaxing and in one cell of its face, in CuInTe, Te at 0.3 Å, CuInTe at 2.3 Å, Te at 2.5 Å", "Ni₃Si ends, before relaxing and in one cell of its face, in Ni₂, NiSi at 1.2 Å, Ni₂ at 2.4 Å"], "other_endings": ["in the same DFT with Ni₃Si ending in Ni, NiSi at 1.2 Å, Ni₂ at 2.4 Å (the cut goes through a plane of Ni₂, and leaves it partly filled, with Ni), which ranks 0.69 J/m² behind: electron barrier 0.42 eV, hole barrier 0.41 eV, dipole −0.55 eV and work of separation 1.80 J/m², with a bare work function of 4.04 eV for Ni₃Si and Si–Cu nearest across (its joined cell's furthest atom, of In, moved 1.72 Å; less sure, for a rearranged joined cell)", "in the same DFT with Ni₃Si ending in NiSi, Ni₂ at 1.2 Å, NiSi at 2.4 Å, which ranks 0.97 J/m² behind: electron barrier 0.08 eV, hole barrier 0.75 eV, dipole +0.57 eV and work of separation 1.33 J/m², with a bare work function of 4.81 eV for Ni₃Si and Ni–Cu nearest across (its joined cell's furthest atom, of In, moved 1.46 Å; less sure, for charge in r²SCAN's own bands, a rearranged joined cell and the start of a reaction or of mixing)"], "bonding": "shortest distance across 2.40 Å (Si–Cu, the film's atom first); contacts within 1.17 times their covalent radii and 0.7 Å of both atoms' shortest: Si–Cu 0.9 per nm² at 2.40 Å, Ni–Cu 8.3 per nm² at 2.45–2.62 Å, Ni–In 8.3 per nm² at 2.50–2.97 Å, Ni–Te 16.5 per nm² at 2.52–2.88 Å, Si–In 0.9 per nm² at 2.81 Å, Si–Te 1.8 per nm² at 2.88–2.90 Å", "structure": {"cell_A": [[5.073, 7.167, 0.0], [-10.127, 7.167, 0.0], [0.0, 0.0, 48.0]], "symbols": "Te Cu In Te Te Cu In Te Te Cu In Te Te Cu In Te Te Cu In Te Te Cu In Te Te Cu In Te Te Cu In Te Te Cu In Te Te Cu In Te Te Cu In Te Te Cu In Te Te Cu In Te Te Cu In Te Te Cu In Te Te Cu In Te Te Cu In Te Te Cu In Te Te Cu In Te Te Cu In Te Te Cu In Te Te Cu In Te Ni Si Ni Ni Ni Si Ni Ni Ni Si Ni Ni Ni Si Ni Ni Ni Si Ni Ni Ni Si Ni Ni Ni Si Ni Ni Ni Si Ni Ni Ni Si Ni Ni Ni Si Ni Ni Ni Si Ni Ni Ni Si Ni Ni Ni Si Ni Ni Ni Si Ni Ni Ni Si Ni Ni Ni Si Ni Ni Ni Si Ni Ni Ni Si Ni Ni Ni Si Ni Ni Ni Si Ni Ni Ni Si Ni Ni Ni Si Ni Ni Ni Si Ni Ni Ni Si Ni Ni Ni Si Ni Ni Ni Si Ni Ni Ni Si Ni Ni Ni Si Ni Ni Ni Si Ni Ni Ni Si Ni Ni", "substrate_atoms": 88, "positions_from_the_learned_potential_A": [[-0.02, 2.8, 6.92], [2.16, 3.86, 7.73], [-3.05, 7.35, 7.74], [2.29, 6.18, 6.81], [-6.37, 9.68, 9.13], [-6.12, 7.07, 9.07], [-3.8, 10.81, 9.26], [-1.06, 6.42, 9.43], [2.63, 6.36, 11.28], [-2.52, 7.16, 11.42], [-7.59, 10.72, 11.44], [-0.08, 2.56, 11.59], [-1.35, 6.15, 13.48], [-3.79, 10.75, 13.63], [-6.33, 7.17, 13.63], [-6.24, 9.98, 13.78], [0.09, 2.81, 15.68], [2.54, 3.58, 15.83], [-2.53, 7.17, 15.83], [2.45, 6.15, 15.98], [-6.41, 9.73, 17.87], [-6.33, 7.17, 18.02], [-3.79, 10.75, 18.02], [-1.17, 6.39, 18.17], [2.63, 6.39, 20.07], [-2.53, 7.17, 20.22], [2.54, 3.58, 20.22], [-0.08, 2.56, 20.37], [-1.35, 6.15, 22.26], [-3.79, 10.75, 22.41], [-6.33, 7.17, 22.41], [-6.24, 9.98, 22.56], [0.06, 2.81, 24.45], [2.47, 3.61, 24.53], [-2.51, 7.14, 24.65], [2.46, 6.15, 24.77], [-6.46, 9.66, 26.49], [-6.34, 7.11, 26.81], [-3.92, 10.79, 26.54], [-1.21, 6.39, 27.07], [2.44, 6.6, 29.03], [-4.84, 13.7, 29.38], [-6.75, 10.08, 29.24], [-0.03, 2.92, 29.16], [-2.54, 9.96, 6.92], [-5.44, 3.86, 7.73], [4.55, 7.35, 7.74], [-5.31, 6.18, 6.81], [1.23, 9.68, 9.13], [1.48, 7.07, 9.07], [-1.27, 3.65, 9.26], [-8.66, 6.42, 9.43], [-4.97, 6.36, 11.28], [-5.05, 14.33, 11.42], [0.01, 10.72, 11.44], [-2.61, 9.73, 11.59], [-3.88, 13.32, 13.48], [-1.26, 3.58, 13.63], [1.27, 7.17, 13.63], [-3.71, 2.81, 13.78], [-2.44, 9.98, 15.68], [0.01, 10.75, 15.83], [5.07, 7.17, 15.83], [-5.15, 6.15, 15.98], [1.19, 9.73, 17.87], [1.27, 7.17, 18.02], [-1.26, 3.58, 18.02], [-8.77, 6.39, 18.17], [-4.97, 6.39, 20.07], [5.07, 7.17, 20.22], [0.01, 10.75, 20.22], [-2.61, 9.73, 20.37], [-3.88, 13.32, 22.26], [-1.26, 3.58, 22.41], [1.27, 7.17, 22.41], [-3.71, 2.81, 22.56], [-2.4, 9.94, 24.39], [-5.08, 3.62, 24.56], [-10.11, 7.17, 24.63], [-5.14, 6.15, 24.77], [1.15, 9.71, 26.56], [1.23, 7.16, 26.76], [-1.35, 3.59, 26.75], [-8.81, 6.39, 27.04], [-5.12, 6.52, 29.05], [-2.39, 6.52, 29.36], [0.4, 10.05, 29.25], [-2.73, 10.09, 29.02], [-5.09, 10.1, 41.19], [-2.56, 10.1, 41.15], [-6.39, 4.72, 40.23], [-3.79, 11.89, 40.22], [-2.56, 10.1, 38.89], [-5.09, 10.1, 38.94], [-3.83, 11.89, 37.78], [-6.35, 4.72, 37.78], [-5.09, 10.1, 36.57], [-2.56, 10.1, 36.57], [-6.35, 4.74, 35.37], [-3.82, 11.9, 35.39], [-2.54, 10.1, 34.24], [-5.1, 10.09, 34.15], [-3.85, 11.82, 33.01], [-6.38, 4.7, 32.95], [-5.25, 10.11, 31.74], [-2.54, 10.1, 31.9], [-6.33, 4.78, 30.53], [-3.75, 11.78, 30.63], [-0.03, 6.51, 41.19], [2.5, 6.51, 41.15], [-1.33, 1.14, 40.23], [1.27, 8.31, 40.22], [2.51, 6.51, 38.89], [-0.02, 6.51, 38.94], [1.23, 8.31, 37.78], [-1.29, 1.14, 37.78], [-0.03, 6.51, 36.57], [2.51, 6.51, 36.57], [-1.29, 1.14, 35.38], [1.26, 8.32, 35.41], [2.5, 6.51, 34.24], [-0.04, 6.51, 34.17], [1.21, 8.28, 33.05], [-1.32, 1.1, 32.97], [-0.09, 6.51, 31.8], [2.5, 6.52, 31.91], [-1.25, 1.12, 30.56], [1.33, 8.17, 30.7], [-5.09, 13.68, 41.19], [-7.63, 6.51, 41.15], [-6.39, 8.31, 40.23], [-8.86, 8.31, 40.22], [-7.63, 6.51, 38.89], [-5.08, 13.68, 38.94], [-8.9, 8.31, 37.78], [-6.35, 8.3, 37.78], [-5.09, 13.68, 36.57], [-7.62, 6.51, 36.57], [-6.37, 8.29, 35.39], [-8.88, 8.3, 35.39], [-7.64, 6.5, 34.14], [-5.08, 13.69, 34.19], [-8.88, 8.33, 33.01], [-6.37, 8.31, 33.01], [-4.96, 13.69, 31.84], [-7.69, 6.45, 31.69], [-6.34, 8.04, 30.65], [-8.76, 8.43, 30.63], [-0.03, 10.1, 41.19], [-2.57, 2.93, 41.15], [-1.33, 4.72, 40.23], [-3.8, 4.72, 40.22], [-2.56, 2.93, 38.89], [-0.02, 10.1, 38.94], [-3.84, 4.72, 37.78], [-1.28, 4.72, 37.78], [-0.02, 10.1, 36.57], [-2.56, 2.93, 36.57], [-1.31, 4.72, 35.38], [-3.82, 4.72, 35.39], [-2.55, 2.92, 34.17], [-0.01, 10.11, 34.18], [-3.8, 4.7, 33.01], [-1.3, 4.74, 33.0], [0.06, 10.09, 31.83], [-2.57, 2.91, 31.72], [-1.32, 4.61, 30.62], [-3.78, 4.84, 30.62], [-0.03, 2.93, 41.19], [-7.63, 10.1, 41.15], [-6.39, 11.89, 40.23], [1.27, 4.72, 40.22], [-7.62, 10.1, 38.89], [-0.02, 2.93, 38.94], [1.23, 4.72, 37.78], [-6.34, 11.89, 37.78], [-0.03, 2.93, 36.57], [-7.62, 10.1, 36.57], [-6.35, 11.89, 35.39], [1.23, 4.72, 35.38], [-7.61, 10.11, 34.22], [-0.03, 2.93, 34.19], [1.24, 4.75, 32.98], [-6.35, 11.92, 33.0], [-0.04, 2.93, 31.89], [-7.64, 10.13, 31.88], [-6.36, 12.14, 30.61], [1.3, 4.72, 30.55], [-5.1, 6.51, 41.19], [-2.56, 6.51, 41.15], [-1.32, 8.31, 40.23], [-3.8, 8.31, 40.22], [-2.56, 6.51, 38.89], [-5.09, 6.51, 38.94], [-3.83, 8.31, 37.78], [-1.28, 8.3, 37.78], [-5.09, 6.51, 36.57], [-2.56, 6.51, 36.57], [-1.28, 8.29, 35.38], [-3.84, 8.3, 35.37], [-2.58, 6.53, 34.17], [-5.1, 6.51, 34.2], [-3.83, 8.38, 32.96], [-1.29, 8.32, 32.99], [-5.03, 6.51, 31.93], [-2.49, 6.55, 31.75], [-1.32, 8.44, 30.59], [-3.81, 8.3, 30.54]], "relaxed_positions_A": [[-0.02, 2.8, 6.92], [2.16, 3.86, 7.73], [-3.05, 7.35, 7.74], [2.29, 6.18, 6.81], [-6.37, 9.68, 9.13], [-6.12, 7.07, 9.07], [-3.8, 10.81, 9.26], [-1.06, 6.42, 9.43], [2.63, 6.36, 11.28], [-2.52, 7.16, 11.42], [-7.59, 10.72, 11.44], [-0.08, 2.56, 11.59], [-1.35, 6.15, 13.48], [-3.79, 10.75, 13.63], [-6.33, 7.17, 13.63], [-6.24, 9.98, 13.78], [0.09, 2.81, 15.68], [2.54, 3.58, 15.83], [-2.53, 7.17, 15.83], [2.45, 6.15, 15.98], [-6.41, 9.73, 17.87], [-6.33, 7.17, 18.02], [-3.79, 10.75, 18.02], [-1.17, 6.39, 18.17], [2.63, 6.39, 20.07], [-2.53, 7.17, 20.22], [2.54, 3.58, 20.22], [-0.08, 2.56, 20.37], [-1.35, 6.15, 22.26], [-3.79, 10.75, 22.41], [-6.33, 7.17, 22.41], [-6.24, 9.98, 22.56], [0.07, 2.81, 24.42], [2.48, 3.6, 24.53], [-2.5, 7.14, 24.66], [2.47, 6.13, 24.75], [-6.45, 9.67, 26.51], [-6.31, 7.11, 26.8], [-3.91, 10.81, 26.55], [-1.19, 6.43, 27.09], [2.45, 6.62, 29.04], [-4.82, 13.7, 29.4], [-6.7, 10.06, 29.27], [-0.03, 2.94, 29.19], [-2.54, 9.96, 6.92], [-5.44, 3.86, 7.73], [4.55, 7.35, 7.74], [-5.31, 6.18, 6.81], [1.23, 9.68, 9.13], [1.48, 7.07, 9.07], [-1.27, 3.65, 9.26], [-8.66, 6.42, 9.43], [-4.97, 6.36, 11.28], [-5.05, 14.33, 11.42], [0.01, 10.72, 11.44], [-2.61, 9.73, 11.59], [-3.88, 13.32, 13.48], [-1.26, 3.58, 13.63], [1.27, 7.17, 13.63], [-3.71, 2.81, 13.78], [-2.44, 9.98, 15.68], [0.01, 10.75, 15.83], [5.07, 7.17, 15.83], [-5.15, 6.15, 15.98], [1.19, 9.73, 17.87], [1.27, 7.17, 18.02], [-1.26, 3.58, 18.02], [-8.77, 6.39, 18.17], [-4.97, 6.39, 20.07], [5.07, 7.17, 20.22], [0.01, 10.75, 20.22], [-2.61, 9.73, 20.37], [-3.88, 13.32, 22.26], [-1.26, 3.58, 22.41], [1.27, 7.17, 22.41], [-3.71, 2.81, 22.56], [-2.4, 9.95, 24.38], [-5.08, 3.6, 24.55], [-10.1, 7.17, 24.66], [-5.13, 6.13, 24.76], [1.17, 9.71, 26.55], [1.26, 7.16, 26.73], [-1.32, 3.61, 26.74], [-8.79, 6.41, 27.09], [-5.1, 6.53, 29.07], [-2.42, 6.5, 29.36], [0.47, 10.03, 29.26], [-2.68, 10.11, 29.05], [-5.11, 10.1, 41.22], [-2.57, 10.1, 41.18], [-6.41, 4.73, 40.25], [-3.81, 11.89, 40.25], [-2.57, 10.1, 38.92], [-5.1, 10.1, 38.96], [-3.85, 11.89, 37.8], [-6.36, 4.72, 37.8], [-5.1, 10.1, 36.59], [-2.57, 10.1, 36.59], [-6.36, 4.74, 35.38], [-3.83, 11.9, 35.42], [-2.55, 10.1, 34.26], [-5.12, 10.08, 34.16], [-3.87, 11.81, 33.04], [-6.4, 4.72, 32.96], [-5.28, 10.11, 31.74], [-2.54, 10.1, 31.92], [-6.35, 4.74, 30.54], [-3.77, 11.75, 30.65], [-0.04, 6.52, 41.22], [2.49, 6.52, 41.18], [-1.35, 1.14, 40.25], [1.26, 8.31, 40.25], [2.49, 6.52, 38.92], [-0.04, 6.52, 38.96], [1.22, 8.31, 37.8], [-1.3, 1.14, 37.8], [-0.04, 6.52, 36.59], [2.49, 6.52, 36.59], [-1.29, 1.14, 35.39], [1.24, 8.32, 35.44], [2.49, 6.52, 34.26], [-0.05, 6.51, 34.19], [1.2, 8.28, 33.09], [-1.35, 1.1, 32.97], [-0.1, 6.51, 31.82], [2.47, 6.5, 31.94], [-1.23, 1.14, 30.57], [1.34, 8.16, 30.74], [-5.1, 13.68, 41.22], [-7.64, 6.52, 41.18], [-6.41, 8.31, 40.25], [-8.88, 8.31, 40.25], [-7.64, 6.52, 38.92], [-5.1, 13.68, 38.96], [-8.91, 8.31, 37.8], [-6.36, 8.31, 37.8], [-5.1, 13.68, 36.59], [-7.64, 6.52, 36.59], [-6.38, 8.3, 35.42], [-8.9, 8.3, 35.41], [-7.66, 6.5, 34.16], [-5.1, 13.69, 34.21], [-8.89, 8.33, 33.03], [-6.39, 8.3, 33.03], [-4.97, 13.7, 31.85], [-7.7, 6.45, 31.7], [-6.32, 8.03, 30.68], [-8.76, 8.44, 30.66], [-0.04, 10.1, 41.22], [-2.58, 2.93, 41.18], [-1.34, 4.73, 40.25], [-3.81, 4.73, 40.25], [-2.58, 2.93, 38.92], [-0.03, 10.1, 38.96], [-3.85, 4.72, 37.8], [-1.3, 4.72, 37.8], [-0.04, 10.1, 36.59], [-2.58, 2.93, 36.59], [-1.32, 4.74, 35.41], [-3.83, 4.72, 35.41], [-2.56, 2.92, 34.2], [-0.03, 10.12, 34.2], [-3.8, 4.69, 33.04], [-1.32, 4.74, 33.04], [0.05, 10.1, 31.84], [-2.59, 2.92, 31.75], [-1.31, 4.63, 30.66], [-3.79, 4.83, 30.65], [-0.05, 2.93, 41.22], [-7.64, 10.1, 41.18], [-6.4, 11.89, 40.25], [1.25, 4.73, 40.25], [-7.64, 10.1, 38.92], [-0.04, 2.93, 38.96], [1.22, 4.72, 37.8], [-6.36, 11.89, 37.8], [-0.04, 2.93, 36.59], [-7.64, 10.1, 36.59], [-6.36, 11.89, 35.42], [1.2, 4.72, 35.4], [-7.63, 10.12, 34.24], [-0.05, 2.93, 34.22], [1.23, 4.75, 33.0], [-6.36, 11.94, 33.03], [-0.05, 2.93, 31.92], [-7.66, 10.15, 31.91], [-6.38, 12.16, 30.63], [1.26, 4.74, 30.58], [-5.11, 6.52, 41.22], [-2.58, 6.52, 41.18], [-1.34, 8.31, 40.25], [-3.81, 8.31, 40.25], [-2.57, 6.52, 38.92], [-5.1, 6.52, 38.96], [-3.85, 8.31, 37.8], [-1.29, 8.31, 37.8], [-5.11, 6.52, 36.59], [-2.57, 6.52, 36.59], [-1.3, 8.29, 35.41], [-3.85, 8.31, 35.39], [-2.59, 6.54, 34.18], [-5.11, 6.52, 34.22], [-3.83, 8.39, 32.98], [-1.3, 8.33, 33.01], [-5.02, 6.51, 31.95], [-2.5, 6.55, 31.76], [-1.32, 8.43, 30.61], [-3.81, 8.37, 30.56]], "largest_force_eV_per_A": 0.022}, "notes_on_the_results": {"warnings": ["The crystals have begun to react or mix, and the values include that. These atoms have lost at least half of their shortest bonds to their own crystal, and are bonded to the other: 1 Te of CuInTe₂ (from In to Ni)."]}, "run_times": ["structure search with the learned potential PET-MAD and D3 (208 atoms): 461 s on 16 vCPUs (Intel Xeon).", "r²SCAN+rVV10 potentials and edges of a bulk crystal in our DFT code (8 atoms): 7 s on 16 vCPUs (AMD EPYC).", "HSE06 band edges of a bulk crystal in our DFT code (8 atoms): 14 s on 16 vCPUs (AMD EPYC).", "r²SCAN+rVV10 relaxation of a slab in our DFT code, 7 runs (88 to 208 atoms): 72 to 1,025 s each on 16 vCPUs (Intel Xeon).", "r²SCAN+rVV10 single point of a slab in our DFT code, 3 runs (208 atoms): 432 to 632 s each on 60 vCPUs (Intel Xeon).", "r²SCAN+rVV10 single point of a slab in our DFT code, 4 runs (88 to 120 atoms): 91 to 451 s each on 16 vCPUs (AMD EPYC, Intel Xeon)."]}